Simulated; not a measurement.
{"material": "I23 Bi₁₂GeO₂₀(100) on P2₁2₁2₁ Rb₂Se₅(001)", "family": "junctions of semiconductors and insulators", "design": {"substrate": "Rb2Se5", "film": "Bi12GeO20", "fit": 1}, "method": "Our DFT code. r²SCAN+rVV10 with PAW at 480 eV and a dipole correction, on two stoichiometric slabs that meet at one interface, in vacuum. A metal's slab is about 12 Å thick, and another's about 18 to 22 Å, or less in the densest crystals. The learned potential PET-MAD, with D3, thins the strained film, relaxes each slab's far face, and searches the placings of a few stored endings. It moves a magnetic metal, and some other magnets, only as a whole, and those thin as a usual metal does. For up to three pairs of endings, DFT then relaxes up to 6 Å on each side of the interface, with the rest of the film rigid, and the same atoms of each slab alone. The values are those of the pair with the highest work of separation less the cost of its two cuts, which is the potential's less what the bare slabs gain in DFT. Band edges are the unstrained bulk crystals' in HSE06, plus spin–orbit shifts from r²SCAN in VASP where an element is as heavy as Cu (in a magnet, only with Se, Br, Te or I). They are lined up by the atoms' potentials in each slab's middle, and followed to the interface along any field there. Where a metal's carriers enter r²SCAN's own bands, they are read just behind the relaxed atoms. The crystals were relaxed once beforehand in VASP's r²SCAN+rVV10, and PET-MAD ranked their faces.", "check_against_measurements": {"summary": "The valence offsets were compared with published measurements on 103 pairs, whatever face was measured, and the conduction offsets on 40, many of them derived from measured gaps. They were 0.91 and 0.93 eV off (root mean square). Half of the valence offsets were within 0.38 eV, but 19 missed by over 1 eV, and the worst by 3.9 eV. Sorted afterwards, those with a face that is said to be made neutral by a partly filled plane, or with a warning of a field, did no better than predicting no change, and those with a gap of over 6 eV were about 1.2 eV off. The work and the dipole are unchecked. About a fifth of the library was added after this comparison: most of its magnets, ordered alloys and semimetals, every crystal of over 24 atoms, and those with Pr, Nd or a noble gas.", "properties": {"valence offset": {"bar": "missed, with a mean error in a change of 0.92 eV, against a bar of 0.35 and 1.76 for predicting no change", "least_change_taken_as_resolved": "0.95 eV"}, "conduction offset": {"bar": "missed, with a mean error in a change of 0.70 eV, against a bar of 0.35 and 1.42 for predicting no change", "least_change_taken_as_resolved": "0.95 eV"}}}, "no_result": "The band edges of bulk Rb₂Se₅ couldn't be calculated, so no DFT was run on the interface. The electrons did not reach self-consistency.", "run_times": ["r²SCAN+rVV10 potentials and edges of a bulk crystal in our DFT code, 2 runs (28 to 33 atoms): 10 to 22 s each on 16 vCPUs (AMD EPYC).", "HSE06 band edges of a bulk crystal in our DFT code, 2 runs (28 to 33 atoms): 19 to 33 s each on 60 vCPUs (AMD EPYC).", "structure search with the learned potential PET-MAD and D3 (216 atoms): 851 s on 16 vCPUs (AMD EPYC)."]}